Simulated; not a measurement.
{"material": "amorphous Ge₃₂Sb₈Te₆₀", "family": "chalcogenide glasses", "design": {"Ge": 32, "As": 0, "Sb": 8, "Si": 0, "Ga": 0, "chalcogens": {"Te": 100}}, "nominal_atomic_percent": {"Ge": 32, "Sb": 8, "Te": 60.0}, "method": "One small cell of this glass, which a learned potential quenched from the melt. r²SCAN-D3 in the DFT code relaxed the atoms without spin, in a cell whose volume the potential had set, and HSE06 was run on the result. A gap lies between a cell's highest filled and lowest empty levels at Γ. The gap without tail states leaves about four orbitals per hundred atoms out of each band. The formation energy is from the elements' crystals, with no correction. The quench is many orders of magnitude faster than any real melt's, and the glass has no hydrogen or pores, so a deposited film may be denser or lighter. This composition may crystallise or unmix when it is really melted. In tests r²SCAN-D3 lowered the potential's resting cells by 20 to 75 meV/atom, so the potential's structures are approximate.", "check_against_measurements": "None of these values has been checked against measurements.", "atoms_in_the_cell": {"Ge": 25, "Sb": 6, "Te": 47}, "shows_crystalline_order": false, "formation_energy_ev_per_atom": 0.021, "r2scan_gap_ev": 0.523, "r2scan_gap_without_tail_states_ev": 1.024, "hse06_gap_ev": 0.756, "hse06_gap_without_tail_states_ev": 1.314, "relaxation": {"converged": true, "steps": 27, "energy_change_ev": -2.542, "largest_force_left_ev_per_angstrom": 0.035}, "structure_from_the_learned_potential": {"cubic_cell_side_angstrom": 13.657, "positions_angstrom": {"Ge": [[11.018, 0.124, 6.853], [1.809, 4.755, 11.995], [11.661, 9.983, 5.181], [5.775, 11.28, 5.07], [1.811, 10.894, 5.088], [8.422, 6.49, 1.261], [3.342, 13.633, 3.051], [6.436, 4.544, 7.77], [5.093, 5.02, 9.891], [11.402, 11.295, 1.362], [13.439, 2.288, 9.521], [7.712, 4.971, 13.064], [4.442, 0.242, 11.168], [13.112, 0.509, 3.642], [9.384, 9.532, 12.335], [2.733, 7.325, 2.381], [3.113, 10.836, 9.631], [3.22, 11.497, 13.623], [12.808, 3.832, 5.109], [4.246, 8.321, 7.226], [9.704, 2.84, 2.239], [0.498, 8.393, 13.523], [1.011, 0.094, 11.017], [11.884, 5.679, 10.863], [7.927, 1.317, 5.495]], "Sb": [[9.194, 7.379, 6.357], [8.55, 13.333, 13.285], [1.476, 6.02, 8.179], [11.485, 12.276, 10.56], [2.86, 3.071, 5.494], [12.232, 6.737, 2.885]], "Te": [[5.183, 12.372, 1.773], [12.557, 4.688, 8.305], [12.042, 7.553, 6.415], [8.927, 9.327, 8.435], [5.796, 10.439, 7.678], [6.961, 8.416, 11.963], [0.697, 5.863, 1.099], [8.629, 11.915, 10.779], [8.975, 5.107, 3.41], [3.207, 8.708, 0.041], [1.024, 11.052, 11.477], [1.613, 9.517, 7.502], [0.603, 7.067, 11.02], [5.805, 2.203, 6.756], [9.013, 4.393, 8.314], [6.524, 8.029, 2.173], [6.472, 1.845, 10.879], [13.123, 3.388, 12.002], [2.896, 13.544, 9.012], [0.336, 1.484, 5.997], [5.327, 3.892, 12.514], [8.474, 12.814, 6.794], [3.896, 9.378, 4.263], [10.73, 7.463, 0.476], [8.648, 10.892, 1.113], [3.291, 2.565, 2.762], [4.157, 7.499, 9.862], [12.536, 11.534, 7.291], [13.412, 9.29, 3.151], [10.958, 12.709, 3.705], [5.218, 11.443, 11.694], [11.101, 8.704, 10.045], [2.675, 1.016, 12.923], [9.106, 9.422, 4.418], [10.885, 1.193, 9.472], [9.543, 3.156, 13.243], [9.993, 2.899, 5.96], [1.068, 12.595, 2.263], [2.761, 3.71, 9.262], [5.949, 6.425, 6.038], [8.131, 6.166, 10.761], [7.728, 1.111, 2.903], [11.447, 13.483, 13.282], [3.662, 13.037, 5.603], [4.902, 5.788, 2.142], [1.528, 5.558, 5.087], [12.515, 2.787, 2.445]]}}, "structure_relaxed_by_dft": {"cubic_cell_side_angstrom": 13.657, "positions_angstrom": {"Ge": [[10.869, 13.646, 6.402], [1.765, 4.556, 12.035], [11.704, 9.565, 5.2], [5.577, 11.653, 5.372], [1.911, 10.699, 4.951], [8.648, 6.411, 1.087], [3.304, 0.172, 3.242], [6.141, 4.828, 7.722], [5.181, 4.898, 10.094], [11.278, 11.096, 1.282], [13.384, 2.199, 9.423], [7.923, 4.879, 12.984], [4.333, 0.326, 11.724], [13.117, 0.587, 3.401], [9.204, 9.854, 12.17], [3.002, 7.336, 2.658], [3.581, 10.691, 9.934], [3.088, 11.003, 0.114], [12.707, 3.921, 5.184], [4.463, 8.389, 7.551], [10.068, 2.62, 2.197], [0.669, 8.139, 13.651], [0.952, 13.37, 10.792], [11.451, 6.166, 10.918], [7.69, 1.539, 5.354]], "Sb": [[9.086, 7.188, 6.104], [8.685, 13.648, 13.127], [1.429, 5.987, 8.362], [11.588, 12.358, 10.426], [2.664, 2.832, 5.874], [12.151, 6.748, 2.808]], "Te": [[5.627, 13.113, 2.211], [12.453, 4.546, 8.498], [11.969, 7.073, 6.096], [9.031, 8.965, 8.386], [5.842, 10.555, 7.922], [6.799, 8.772, 11.591], [0.947, 5.759, 1.429], [8.639, 12.167, 10.665], [9.092, 5.01, 3.206], [3.352, 8.289, 0.081], [1.183, 10.863, 11.793], [2.007, 9.245, 7.265], [0.496, 6.88, 11.208], [5.678, 2.383, 6.848], [8.732, 4.583, 8.242], [6.714, 8.0, 1.867], [6.305, 1.928, 11.199], [13.227, 2.959, 12.136], [3.294, 13.394, 9.336], [13.587, 1.416, 5.967], [5.576, 3.845, 13.428], [8.208, 12.836, 6.285], [4.166, 9.85, 3.762], [10.846, 7.528, 0.225], [8.535, 11.014, 0.928], [3.033, 2.754, 3.104], [4.039, 7.368, 9.927], [12.38, 11.4, 6.914], [13.425, 9.326, 3.183], [10.797, 13.037, 3.221], [5.318, 11.323, 12.148], [11.514, 8.483, 9.559], [1.938, 1.333, 12.746], [9.333, 9.306, 4.138], [10.903, 1.061, 9.105], [9.853, 3.142, 13.1], [9.811, 2.974, 5.954], [1.215, 12.682, 2.163], [2.701, 3.666, 9.398], [5.641, 6.736, 5.916], [8.139, 6.226, 10.731], [6.94, 1.831, 2.797], [11.547, 13.37, 13.189], [3.268, 13.179, 5.812], [5.254, 5.65, 2.357], [1.638, 5.485, 5.422], [12.873, 2.996, 2.366]]}}, "run_times": ["a learned potential's quench at 0.5 K/ps in LAMMPS, 4 melts to a run, 4 runs (400 atoms): 4,017 to 5,311 s each on 4 vCPUs (AMD EPYC, Intel Xeon).", "a learned potential's quench of 6 small cells in LAMMPS (78 atoms): 233 s on 4 vCPUs (AMD EPYC).", "r²SCAN-D3 relaxation, 6 runs (78 to 83 atoms): 191 to 669 s each on 16 vCPUs (AMD EPYC, Intel Xeon).", "r²SCAN-D3 single point, 6 runs (78 to 83 atoms): 9 to 35 s each on 16 vCPUs (AMD EPYC, Intel Xeon).", "HSE06 single point, 6 runs (78 to 83 atoms): 39 to 89 s each on 16 vCPUs (AMD EPYC, Intel Xeon)."]}